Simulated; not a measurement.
{"material": "Fd-3m Ca₂Ta₂O₇(100) on Fm-3m RbCl(100)", "family": "junctions of semiconductors and insulators", "design": {"substrate": "RbCl", "film": "Ca2Ta2O7", "fit": 1}, "method": "One abrupt interface between two stoichiometric slabs in vacuum, at 0 K, with the film strained to the substrate. Indices are on the axes of each space group's standard setting. Each crystal was relaxed beforehand in r²SCAN+rVV10 in VASP. The learned potential PET-MAD ranked its faces and endings, and with D3 chose the arrangement, and but for magnetic metals and some other magnets set the film's thinning and inner displacements and each slab's far face, which DFT holds as they are. r²SCAN+rVV10 in our DFT code (PAW, 480 eV, dipole correction) relaxed up to 6 Å on each side of the interface, and the same atoms of each slab alone, for up to three pairs of endings. The values are those of the pair with the highest work of separation less the cost of its two cuts, which is the potential's less what the bare slabs gain in DFT. Band edges are those of the unstrained bulk crystals in HSE06, plus any spin–orbit shift from r²SCAN in VASP, lined up by the atoms' potentials in each slab's middle, and followed to the interface along any field there.", "check_against_measurements": {"summary": "The valence offsets were compared with published measurements on 103 pairs, whatever face was measured, and the conduction offsets on 40, many of them derived from measured gaps. They were 0.91 and 0.93 eV off (root mean square). Half of the valence offsets were within 0.38 eV, but 19 missed by over 1 eV, and the worst by 3.9 eV. Sorted afterwards, those with a face that is said to be made neutral by a partly filled plane, or with a warning of a field, did no better than predicting no change, and those with a gap of over 6 eV were about 1.2 eV off. The work and the dipole are unchecked. About a fifth of the library was added after this comparison: most of its magnets, ordered alloys and semimetals, every crystal of over 24 atoms, and those with Pr, Nd or a noble gas.", "properties": {"valence offset": {"bar": "missed, with a mean error in a change of 0.92 eV, against a bar of 0.35 and 1.76 for predicting no change", "least_change_taken_as_resolved": "0.95 eV"}, "conduction offset": {"bar": "missed, with a mean error in a change of 0.70 eV, against a bar of 0.35 and 1.42 for predicting no change", "least_change_taken_as_resolved": "0.95 eV"}}}, "known_limit": "Our DFT code often warns that a k-mesh, which is shifted off Γ, lacks the crystal's symmetry. For 107 bulk crystals with that warning, the HSE06 gaps were within 0.1 eV of VASP's. Its effect on the slabs is untested.", "warnings": ["Nothing tests how far the two crystals would react in time, or whether this interface could be grown. Other faces, endings or oxygen contents can give very different values."], "caution": "Some of these results are doubtful; see the notes after them.", "substrate": {"formula": "RbCl", "space_group": "Fm-3m", "lattice_lengths_A": [6.553, 6.553, 6.553], "face": "(100)", "cells_in_the_ending": 1, "outer_planes_before_relaxing": "RbCl, RbCl at 3.3 Å", "on_the_relaxed_bare_face": "each element's outermost atom lies at a depth of 0.0 Å for Cl and 0.0 Å for Rb", "hse06_gap_eV": 6.29, "r2scan_rvv10_gap_without_spin_orbit_coupling_eV": 5.52, "spin_orbit_coupling_included": true, "bare_ionisation_energy_eV": 6.94, "bare_electron_affinity_eV": 0.65}, "film": {"formula": "Ca2Ta2O7", "space_group": "Fd-3m", "lattice_lengths_A": [10.412, 10.412, 10.412], "face": "(100)", "cells_in_the_ending": 1, "outer_planes_before_relaxing": "O, CaTa at 1.3 Å, O at 2.0 Å, O₄ at 2.6 Å (the cut goes through a plane of O₅, and leaves it partly filled, with O)", "on_the_relaxed_bare_face": "each element's outermost atom lies at a depth of 0.0 Å for O, 1.5 Å for Ca and 1.6 Å for Ta", "note": "The lattice lengths are the unstrained crystal's, and the bare levels the strained film's.", "hse06_gap_eV": 3.71, "r2scan_rvv10_gap_without_spin_orbit_coupling_eV": 2.78, "spin_orbit_coupling_included": true, "bare_ionisation_energy_eV": 6.61, "bare_electron_affinity_eV": 2.9}, "fit": "2 cells of Ca₂Ta₂O₇(100) on 5 of RbCl(100), with [010] along [01-3], in 107.4 Å² and 214 atoms; the film is strained by −0.5% and −0.5% in the plane and +0.4% along its normal", "values": {"valence_offset_eV": 0.53, "conduction_offset_eV": -2.05, "work_of_separation_J_per_m2": 0.49, "shortest_distance_across_A": 2.5, "interface_dipole_eV": 0.2, "alignment": "straddling (type I), with the lower conduction edge in Ca₂Ta₂O₇ and the higher valence edge in Ca₂Ta₂O₇"}, "standard_errors": {}, "definitions": {"valence_offset_eV": "The film's valence edge less the substrate's.", "conduction_offset_eV": "The film's conduction edge less the substrate's.", "work_of_separation_J_per_m2": "The energy to part the interface into two relaxed slabs, with the film still strained.", "shortest_distance_across_A": "The shortest distance between an atom of the substrate and one of the film.", "interface_dipole_eV": "How far joining raises the film's levels against the substrate's, from where a common vacuum level puts them."}, "search": ["the learned potential PET-MAD, with D3's dispersion, relaxed 32 placings, and has a work of separation of 0.56 J/m² for this one", "RbCl ends, before relaxing and in one cell of its face, in RbCl, RbCl at 3.3 Å", "Ca₂Ta₂O₇ ends, before relaxing and in one cell of its face, in O, CaTa at 1.3 Å, O at 2.0 Å, O₄ at 2.6 Å (the cut goes through a plane of O₅, and leaves it partly filled, with O)"], "other_endings": [], "bonding": "shortest distance across 2.50 Å (Ta–Cl, the film's atom first); contacts within 1.17 times their covalent radii and 0.7 Å of both atoms' shortest: Ta–Cl 0.9 per nm² at 2.50 Å, Ca–Cl 2.8 per nm² at 2.73–2.88 Å, O–Rb 8.4 per nm² at 2.78–3.23 Å, Ca–Rb 0.9 per nm² at 3.41 Å", "structure": {"cell_A": [[4.634, 9.268, 0.0], [-9.268, 4.634, 0.0], [0.0, 0.0, 51.84]], "symbols": "Rb Cl Rb Cl Rb Cl Rb Cl Rb Cl Rb Cl Rb Cl Rb Cl Rb Cl Rb Cl Rb Cl Rb Cl Rb Cl Rb Cl Rb Cl Rb Cl Rb Cl Rb Cl Rb Cl Rb Cl Rb Cl Rb Cl Rb Cl Rb Cl Rb Cl Rb Cl Rb Cl Rb Cl Rb Cl Rb Cl O Ca Ta O O O O O O Ca Ca Ta Ta O O O O O O O Ca Ca Ta Ta O O O O O O O Ca Ca Ta Ta O O O O O O O Ca Ca Ta Ta O O O O O O O Ca Ca Ta Ta O O O O O O O Ca Ca Ta Ta O O O O O O Ca Ta O O Ca Ta O O O O O O Ca Ca Ta Ta O O O O O O O Ca Ca Ta Ta O O O O O O O Ca Ca Ta Ta O O O O O O O Ca Ca Ta Ta O O O O O O O Ca Ca Ta Ta O O O O O O O Ca Ca Ta Ta O O O O O O Ca Ta O", "substrate_atoms": 60, "positions_from_the_learned_potential_A": [[-2.32, 6.95, 6.81], [-4.64, 4.64, 6.81], [-4.63, 4.64, 10.07], [-2.31, 6.96, 10.06], [-2.32, 6.95, 13.35], [-4.63, 4.63, 13.35], [-4.63, 4.63, 16.63], [-2.32, 6.95, 16.63], [-2.29, 6.94, 19.96], [-4.52, 4.58, 19.98], [-4.97, 4.89, 23.11], [-2.13, 6.48, 23.66], [-2.32, 11.59, 6.81], [-4.64, 9.27, 6.81], [-4.63, 9.28, 10.07], [-2.31, 11.59, 10.06], [-2.32, 11.58, 13.35], [-4.63, 9.27, 13.35], [-4.63, 9.27, 16.63], [-2.32, 11.58, 16.63], [-2.3, 11.55, 20.06], [-4.62, 9.26, 20.22], [-4.4, 9.08, 23.53], [-1.92, 11.43, 23.47], [-6.95, 6.95, 6.81], [-0.0, 0.0, 6.81], [-9.26, 4.64, 10.07], [-6.95, 6.96, 10.06], [-6.95, 6.95, 13.35], [0.0, 0.0, 13.35], [0.0, 0.0, 16.63], [-6.95, 6.95, 16.63], [-6.95, 6.98, 19.95], [-9.09, 4.63, 19.74], [-0.21, 0.95, 24.8], [-7.14, 7.18, 23.26], [2.31, 6.95, 6.81], [-0.0, 4.64, 6.81], [0.01, 4.64, 10.07], [2.32, 6.96, 10.06], [2.32, 6.95, 13.35], [0.0, 4.63, 13.35], [0.0, 4.63, 16.63], [2.32, 6.95, 16.63], [2.36, 7.17, 20.46], [-0.04, 4.61, 19.86], [-0.97, 3.57, 22.63], [1.48, 6.15, 23.98], [-2.32, 2.32, 6.81], [-0.0, 9.27, 6.81], [0.01, 9.28, 10.07], [-2.31, 2.32, 10.06], [-2.32, 2.32, 13.35], [0.0, 9.27, 13.35], [0.0, 9.27, 16.63], [-2.32, 2.32, 16.63], [-2.38, 2.02, 19.74], [-0.14, 9.18, 19.77], [-0.0, 9.07, 24.38], [2.41, 9.81, 22.5], [0.29, 9.02, 45.03], [-0.48, 11.01, 43.72], [-6.27, 5.64, 43.63], [-4.54, 5.7, 43.15], [-3.71, 2.57, 42.48], [-0.03, 9.12, 42.37], [-6.91, 3.85, 43.09], [-0.48, 1.1, 42.53], [-2.15, 10.74, 42.0], [-3.8, 4.4, 41.29], [2.01, 10.18, 41.43], [-1.77, 8.89, 41.35], [-2.59, 12.47, 41.26], [-7.93, 4.9, 40.6], [-4.46, 6.16, 40.0], [-5.78, 3.39, 40.13], [-0.79, 2.0, 39.95], [-1.64, 4.69, 40.19], [-0.43, 9.86, 39.9], [-3.31, 2.73, 39.38], [-2.77, 6.77, 38.68], [-6.22, 5.62, 38.73], [-0.38, 11.31, 38.74], [-1.58, 3.28, 38.68], [-2.16, 10.82, 38.0], [-7.96, 5.03, 37.41], [0.41, 10.19, 37.4], [-2.42, 4.51, 37.4], [-1.54, 1.82, 37.41], [-5.11, 3.62, 37.41], [-4.48, 6.19, 36.81], [-1.59, 9.09, 36.1], [-2.74, 12.56, 36.1], [-3.9, 4.45, 36.1], [1.89, 10.24, 36.1], [-3.32, 2.72, 35.39], [-2.16, 10.83, 34.79], [-1.26, 1.03, 34.8], [-5.38, 4.4, 34.79], [0.68, 9.41, 34.79], [-2.7, 5.29, 34.79], [-7.96, 5.03, 34.2], [-0.42, 11.4, 33.49], [-1.59, 3.3, 33.48], [-2.75, 6.77, 33.48], [-6.22, 5.61, 33.49], [-4.48, 6.19, 32.77], [-3.32, 2.72, 32.18], [-1.9, 5.56, 32.18], [-0.1, 9.14, 32.17], [-6.17, 4.13, 32.18], [-0.48, 1.3, 32.18], [-2.17, 10.82, 31.59], [-3.98, 4.43, 30.83], [1.88, 10.24, 30.9], [-1.59, 9.09, 30.9], [-2.81, 12.51, 30.83], [-7.99, 5.03, 30.17], [-4.5, 6.18, 29.5], [-5.93, 3.42, 29.55], [-0.77, 2.03, 29.57], [-1.64, 4.82, 29.58], [-0.37, 9.93, 29.54], [-3.38, 2.8, 28.94], [-2.7, 6.8, 28.23], [-6.29, 5.43, 28.32], [-0.58, 11.38, 28.27], [-1.54, 3.29, 28.37], [-2.26, 10.78, 27.61], [-7.95, 4.79, 27.0], [-2.5, 4.58, 26.94], [-1.75, 2.15, 26.81], [0.41, 10.55, 26.82], [-5.17, 3.63, 26.86], [-0.59, 5.52, 25.89], [-3.4, 3.02, 26.17], [-3.23, 3.17, 24.41], [-6.66, 6.7, 45.03], [1.83, 4.06, 43.72], [0.68, 7.96, 43.63], [2.41, 8.02, 43.15], [-6.03, 9.52, 42.48], [-6.98, 6.81, 42.37], [0.04, 6.17, 43.09], [-2.8, 8.05, 42.53], [0.17, 3.79, 42.0], [3.15, 6.72, 41.29], [-4.94, 7.87, 41.43], [0.54, 1.94, 41.35], [-0.27, 5.52, 41.26], [-0.98, 7.22, 40.6], [2.49, 8.47, 40.0], [1.17, 5.71, 40.13], [-3.11, 8.95, 39.95], [-3.96, 11.64, 40.19], [-7.39, 7.55, 39.9], [-5.63, 9.68, 39.38], [4.19, 9.08, 38.68], [0.73, 7.93, 38.73], [1.94, 4.36, 38.74], [-3.9, 10.24, 38.68], [0.15, 3.87, 38.0], [-1.01, 7.35, 37.41], [-6.54, 7.88, 37.4], [-4.74, 11.46, 37.4], [-3.85, 8.77, 37.41], [1.84, 5.93, 37.41], [2.47, 8.51, 36.81], [0.73, 2.14, 36.1], [-0.43, 5.61, 36.1], [3.05, 6.77, 36.1], [-5.06, 7.93, 36.1], [-5.64, 9.67, 35.39], [0.15, 3.87, 34.79], [-3.58, 7.98, 34.8], [1.57, 6.72, 34.79], [-6.27, 7.09, 34.79], [-5.01, 12.24, 34.79], [-1.01, 7.35, 34.2], [1.89, 4.45, 33.49], [-3.9, 10.25, 33.48], [4.2, 9.09, 33.48], [0.73, 7.93, 33.49], [2.47, 8.5, 32.77], [-5.64, 9.67, 32.18], [-4.22, 12.51, 32.18], [-7.06, 6.82, 32.17], [0.78, 6.45, 32.18], [-2.8, 8.25, 32.18], [0.15, 3.87, 31.59], [3.11, 6.79, 30.87], [-5.02, 7.91, 30.88], [0.75, 2.12, 30.9], [-0.47, 5.65, 30.91], [-1.0, 7.36, 30.22], [2.45, 8.52, 29.6], [1.06, 5.81, 29.55], [-3.04, 8.96, 29.59], [-3.98, 11.66, 29.63], [-7.36, 7.52, 29.41], [-5.67, 9.56, 29.13], [4.23, 8.97, 28.32], [0.75, 8.29, 28.15], [1.81, 4.56, 28.42], [-3.98, 9.94, 28.17], [0.14, 3.95, 27.62], [-0.78, 7.14, 27.12], [-4.83, 11.4, 27.15], [-4.02, 8.55, 27.04], [2.25, 5.27, 26.72], [2.37, 8.4, 26.38], [-2.88, 12.28, 25.9], [3.08, 6.85, 25.78], [-4.89, 11.84, 24.58]], "relaxed_positions_A": [[-2.32, 6.95, 6.81], [-4.64, 4.64, 6.81], [-4.63, 4.64, 10.07], [-2.31, 6.96, 10.06], [-2.32, 6.95, 13.35], [-4.63, 4.63, 13.35], [-4.63, 4.63, 16.63], [-2.32, 6.95, 16.63], [-2.29, 6.94, 19.89], [-4.51, 4.59, 19.96], [-4.96, 4.92, 23.05], [-2.13, 6.48, 23.7], [-2.32, 11.59, 6.81], [-4.64, 9.27, 6.81], [-4.63, 9.28, 10.07], [-2.31, 11.59, 10.06], [-2.32, 11.58, 13.35], [-4.63, 9.27, 13.35], [-4.63, 9.27, 16.63], [-2.32, 11.58, 16.63], [-2.3, 11.57, 20.0], [-4.62, 9.26, 20.22], [-4.37, 9.12, 23.44], [-1.89, 11.46, 23.5], [-6.95, 6.95, 6.81], [-0.0, 0.0, 6.81], [-9.26, 4.64, 10.07], [-6.95, 6.96, 10.06], [-6.95, 6.95, 13.35], [0.0, 0.0, 13.35], [0.0, 0.0, 16.63], [-6.95, 6.95, 16.63], [-6.94, 7.0, 19.91], [-9.08, 4.65, 19.76], [-0.19, 0.96, 24.8], [-7.13, 7.23, 23.29], [2.31, 6.95, 6.81], [-0.0, 4.64, 6.81], [0.01, 4.64, 10.07], [2.32, 6.96, 10.06], [2.32, 6.95, 13.35], [0.0, 4.63, 13.35], [0.0, 4.63, 16.63], [2.32, 6.95, 16.63], [2.36, 7.18, 20.36], [-0.02, 4.63, 19.87], [-0.96, 3.59, 22.61], [1.47, 6.16, 23.98], [-2.32, 2.32, 6.81], [-0.0, 9.27, 6.81], [0.01, 9.28, 10.07], [-2.31, 2.32, 10.06], [-2.32, 2.32, 13.35], [0.0, 9.27, 13.35], [0.0, 9.27, 16.63], [-2.32, 2.32, 16.63], [-2.39, 2.03, 19.72], [-0.15, 9.2, 19.81], [-0.01, 9.07, 24.32], [2.43, 9.83, 22.51], [0.29, 9.01, 45.04], [-0.49, 11.01, 43.73], [-6.27, 5.64, 43.64], [-4.54, 5.7, 43.16], [-3.72, 2.56, 42.49], [-0.04, 9.12, 42.38], [-6.92, 3.85, 43.11], [-0.49, 1.1, 42.54], [-2.15, 10.74, 42.01], [-3.81, 4.4, 41.3], [2.0, 10.18, 41.44], [-1.78, 8.89, 41.36], [-2.59, 12.46, 41.27], [-7.94, 4.89, 40.61], [-4.46, 6.15, 40.01], [-5.79, 3.38, 40.14], [-0.8, 1.99, 39.96], [-1.65, 4.68, 40.2], [-0.44, 9.86, 39.92], [-3.32, 2.73, 39.4], [-2.77, 6.76, 38.7], [-6.23, 5.61, 38.74], [-0.39, 11.3, 38.75], [-1.58, 3.28, 38.7], [-2.17, 10.82, 38.01], [-7.96, 5.03, 37.42], [0.41, 10.19, 37.41], [-2.43, 4.5, 37.41], [-1.54, 1.81, 37.42], [-5.12, 3.61, 37.42], [-4.49, 6.18, 36.82], [-1.59, 9.08, 36.11], [-2.75, 12.56, 36.11], [-3.91, 4.45, 36.11], [1.88, 10.24, 36.11], [-3.33, 2.71, 35.4], [-2.17, 10.82, 34.8], [-1.27, 1.02, 34.81], [-5.39, 4.39, 34.81], [0.67, 9.4, 34.8], [-2.7, 5.29, 34.8], [-7.96, 5.02, 34.21], [-0.43, 11.39, 33.5], [-1.59, 3.29, 33.5], [-2.75, 6.76, 33.5], [-6.23, 5.6, 33.5], [-4.49, 6.18, 32.78], [-3.33, 2.71, 32.19], [-1.91, 5.55, 32.19], [-0.11, 9.13, 32.19], [-6.18, 4.13, 32.19], [-0.49, 1.29, 32.19], [-2.17, 10.82, 31.6], [-3.99, 4.42, 30.85], [1.87, 10.23, 30.91], [-1.6, 9.09, 30.9], [-2.82, 12.5, 30.84], [-7.99, 5.03, 30.19], [-4.51, 6.17, 29.52], [-5.94, 3.41, 29.56], [-0.77, 2.02, 29.58], [-1.65, 4.81, 29.59], [-0.39, 9.92, 29.54], [-3.38, 2.77, 28.96], [-2.7, 6.8, 28.25], [-6.3, 5.43, 28.32], [-0.57, 11.38, 28.26], [-1.57, 3.27, 28.36], [-2.27, 10.78, 27.62], [-7.96, 4.77, 27.02], [-2.51, 4.57, 26.96], [-1.77, 2.14, 26.81], [0.41, 10.56, 26.81], [-5.16, 3.65, 26.88], [-0.58, 5.52, 25.89], [-3.41, 3.04, 26.14], [-3.24, 3.2, 24.39], [-6.66, 6.7, 45.04], [1.83, 4.06, 43.73], [0.68, 7.95, 43.64], [2.41, 8.01, 43.16], [-6.03, 9.51, 42.49], [-6.99, 6.8, 42.38], [0.03, 6.16, 43.11], [-2.81, 8.05, 42.54], [0.17, 3.79, 42.01], [3.14, 6.71, 41.3], [-4.95, 7.86, 41.44], [0.54, 1.94, 41.36], [-0.28, 5.51, 41.27], [-0.99, 7.21, 40.61], [2.49, 8.47, 40.01], [1.16, 5.7, 40.14], [-3.11, 8.95, 39.96], [-3.96, 11.63, 40.2], [-7.39, 7.54, 39.92], [-5.64, 9.68, 39.4], [4.18, 9.08, 38.7], [0.72, 7.93, 38.74], [1.93, 4.35, 38.75], [-3.9, 10.23, 38.7], [0.15, 3.86, 38.01], [-1.01, 7.34, 37.42], [-6.54, 7.87, 37.41], [-4.74, 11.45, 37.41], [-3.86, 8.76, 37.42], [1.83, 5.93, 37.42], [2.46, 8.5, 36.82], [0.73, 2.13, 36.11], [-0.43, 5.61, 36.11], [3.04, 6.76, 36.11], [-5.07, 7.92, 36.11], [-5.64, 9.66, 35.4], [0.15, 3.87, 34.8], [-3.59, 7.98, 34.81], [1.57, 6.71, 34.81], [-6.28, 7.08, 34.8], [-5.02, 12.24, 34.8], [-1.01, 7.34, 34.21], [1.89, 4.44, 33.5], [-3.91, 10.24, 33.5], [4.2, 9.08, 33.5], [0.72, 7.92, 33.5], [2.46, 8.5, 32.78], [-5.65, 9.66, 32.19], [-4.23, 12.51, 32.19], [-7.06, 6.82, 32.19], [0.78, 6.44, 32.19], [-2.8, 8.24, 32.19], [0.15, 3.87, 31.6], [3.09, 6.77, 30.88], [-5.03, 7.91, 30.88], [0.74, 2.12, 30.9], [-0.48, 5.64, 30.91], [-1.01, 7.35, 30.23], [2.44, 8.51, 29.6], [1.05, 5.78, 29.56], [-3.06, 8.96, 29.62], [-3.99, 11.66, 29.64], [-7.36, 7.52, 29.43], [-5.68, 9.56, 29.14], [4.23, 8.95, 28.33], [0.75, 8.3, 28.13], [1.8, 4.55, 28.42], [-3.99, 9.94, 28.18], [0.13, 3.93, 27.63], [-0.77, 7.12, 27.14], [-4.84, 11.38, 27.14], [-4.01, 8.53, 27.06], [2.22, 5.29, 26.73], [2.38, 8.41, 26.38], [-2.9, 12.26, 25.9], [3.06, 6.86, 25.76], [-4.88, 11.84, 24.59]], "largest_force_eV_per_A": 0.058}, "notes_on_the_results": {"warnings": ["Ca₂Ta₂O₇'s bare levels, and so the dipole, are those of its partly filled plane, and may be far from a real surface's. So may the line-up, where the crystals hardly bond.", "The joined cell has rearranged, moving an atom of Rb in RbCl by 1.9 Å and an atom of O in Ca₂Ta₂O₇ by 2.7 Å, and another search could end elsewhere.", "The crystals have begun to react or mix, and the values include that. These atoms have lost at least half of their shortest bonds to their own crystal, and are bonded to the other: 1 Rb of RbCl (from Cl to O).", "Alone, the slab of Ca₂Ta₂O₇ has rearranged, moving an atom of O by 2.8 Å, much as in the joined cell. Its bare levels are that slab's, and the work is measured against it."]}, "run_times": ["structure search with the learned potential PET-MAD and D3 (214 atoms): 1,194 s on 16 vCPUs (AMD EPYC).", "r²SCAN+rVV10 potentials and edges of a bulk crystal in our DFT code, 2 runs (2 to 22 atoms): 4 to 8 s each on 16 vCPUs (AMD EPYC).", "HSE06 band edges of a bulk crystal in our DFT code (2 atoms): 5 s on 16 vCPUs (AMD EPYC).", "HSE06 band edges of a bulk crystal in our DFT code (22 atoms): 15 s on 60 vCPUs (Intel Xeon).", "r²SCAN+rVV10 relaxation of a slab in our DFT code, 3 runs (60 to 214 atoms): 26 to 617 s each on 16 vCPUs (AMD EPYC).", "r²SCAN+rVV10 single point of a slab in our DFT code, 3 runs (60 to 214 atoms): 32 to 184 s each on 16 vCPUs (AMD EPYC, Intel Xeon)."]}